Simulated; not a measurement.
{"formula": "Ba3YRhO6", "space_group": "R-3c", "property": "infrared spectrum", "method": {"name": "r²SCAN, from the harmonic vibrations at Γ and the Born charges", "program": "dft", "known_error": "In our tests of r²SCAN on 200 measured infrared and Raman lines of 41 crystals, half of the frequencies were within 1.6% and nine in ten within 7%, soft ones worst, but no intensity was compared with a measurement."}, "notes": ["By symmetry, the optical modes are 4A1g + 10Eg, seen in Raman spectra alone; 6A2u + 11Eu, seen in infrared spectra alone; and 5A1u + 6A2g, seen in neither.", "Only a few kinds of bond are examined in naming a mode's motion, so it may also stretch others.", "The lines are at their harmonic, transverse frequencies. Stability away from Γ wasn't calculated. Intensities are areas, averaged over directions and for a mole of the formula as it's written. A relative one has the largest as 100, and is null where symmetry forbids the line. Brackets give the direction of the field that is absorbed. Only the main shares of the kinetic energy are given.", "The remaining notes are on the crystal's structure and ground state.", "In our tests on compounds of Rh, Ir, Pd, Pt or Au with oxygen or a halogen, the gap in r²SCAN was typically 30 to 50% narrower than HSE06's, which may itself be too wide."], "structure": {"cell": {"a": 10.295, "c": 11.566}, "sites": [["Ba", "18e", 0.3677, 0, 0.25], ["Y", "6a", 0, 0, 0.25], ["Rh", "6b", 0, 0, 0], ["O", "36f", 0.0187, 0.1684, 0.3864]], "relaxed_in": "r²SCAN", "starting_structure": "a guess, made by putting other elements into another crystal's structure, and relaxing or resizing it with learned potentials"}, "values": {"infrared_active_lines": 17, "strongest_line_cm-1": 386, "its_intensity_km_per_mol": 1872, "total_intensity_km_per_mol": 7110, "highest_polar_longitudinal_frequency_cm-1": 562, "lines": [{"frequency_cm-1": 85, "symmetry": "Eg", "relative_intensity": null, "raman_active": true, "kinetic_energy": "Ba 96%"}, {"frequency_cm-1": 87, "symmetry": "A2g", "relative_intensity": null, "raman_active": false, "kinetic_energy": "Ba 98%"}, {"frequency_cm-1": 88, "symmetry": "A2u (∥ c)", "relative_intensity": 0, "raman_active": false, "kinetic_energy": "Ba 94%"}, {"frequency_cm-1": 91, "symmetry": "A1g", "relative_intensity": null, "raman_active": true, "kinetic_energy": "Ba 99%"}, {"frequency_cm-1": 94, "symmetry": "Eu (⊥ c)", "relative_intensity": 0, "raman_active": false, "kinetic_energy": "Ba 99%"}, {"frequency_cm-1": 105, "symmetry": "Eg", "relative_intensity": null, "raman_active": true, "kinetic_energy": "Ba 76%, Y 19%"}, {"frequency_cm-1": 109, "symmetry": "A2u (∥ c)", "relative_intensity": 5, "raman_active": false, "kinetic_energy": "Ba 45%, Rh 24%, Y 21%"}, {"frequency_cm-1": 117, "symmetry": "A2g", "relative_intensity": null, "raman_active": false, "kinetic_energy": "Ba 87%"}, {"frequency_cm-1": 127, "symmetry": "Eu (⊥ c)", "relative_intensity": 0, "raman_active": false, "kinetic_energy": "Ba 76%, Rh 17%"}, {"frequency_cm-1": 129, "symmetry": "Eg", "relative_intensity": null, "raman_active": true, "kinetic_energy": "Ba 85%"}, {"frequency_cm-1": 134, "symmetry": "A1u", "relative_intensity": null, "raman_active": false, "kinetic_energy": "Ba 99%"}, {"frequency_cm-1": 145, "symmetry": "Eu (⊥ c)", "relative_intensity": 48, "raman_active": false, "kinetic_energy": "Rh 42%, Ba 31%, O 22%"}, {"frequency_cm-1": 150, "symmetry": "Eu (⊥ c)", "relative_intensity": 10, "raman_active": false, "kinetic_energy": "Rh 44%, Ba 29%, O 24%"}, {"frequency_cm-1": 179, "symmetry": "Eg", "relative_intensity": null, "raman_active": true, "kinetic_energy": "Ba 42%, Y 37%, O 21%"}, {"frequency_cm-1": 193, "symmetry": "A2g", "relative_intensity": null, "raman_active": false, "kinetic_energy": "O 88%"}, {"frequency_cm-1": 199, "symmetry": "Eu (⊥ c)", "relative_intensity": 2, "raman_active": false, "kinetic_energy": "Y 71%, Rh 19%"}, {"frequency_cm-1": 202, "symmetry": "A1g", "relative_intensity": null, "raman_active": true, "kinetic_energy": "O 99%"}, {"frequency_cm-1": 212, "symmetry": "A2g", "relative_intensity": null, "raman_active": false, "kinetic_energy": "Y 56%, O 30%"}, {"frequency_cm-1": 213, "symmetry": "A1u", "relative_intensity": null, "raman_active": false, "kinetic_energy": "Rh 78%, O 21%"}, {"frequency_cm-1": 243, "symmetry": "A2u (∥ c)", "relative_intensity": 39, "raman_active": false, "kinetic_energy": "O 49%, Y 37%"}, {"frequency_cm-1": 252, "symmetry": "A2u (∥ c)", "relative_intensity": 17, "raman_active": false, "kinetic_energy": "O 72%, Y 18%"}, {"frequency_cm-1": 257, "symmetry": "Eg", "relative_intensity": null, "raman_active": true, "kinetic_energy": "O 95%"}, {"frequency_cm-1": 268, "symmetry": "A1u", "relative_intensity": null, "raman_active": false, "kinetic_energy": "O 99%"}, {"frequency_cm-1": 303, "symmetry": "Eu (⊥ c)", "relative_intensity": 4, "raman_active": false, "kinetic_energy": "O 94%"}, {"frequency_cm-1": 305, "symmetry": "Eg", "relative_intensity": null, "raman_active": true, "kinetic_energy": "O 88%"}, {"frequency_cm-1": 338, "symmetry": "Eu (⊥ c)", "relative_intensity": 15, "raman_active": false, "kinetic_energy": "O 87%"}, {"frequency_cm-1": 356, "symmetry": "Eg", "relative_intensity": null, "raman_active": true, "kinetic_energy": "O 88%"}, {"frequency_cm-1": 361, "symmetry": "Eu (⊥ c)", "relative_intensity": 0, "raman_active": false, "kinetic_energy": "O 87%"}, {"frequency_cm-1": 371, "symmetry": "Eg", "relative_intensity": null, "raman_active": true, "kinetic_energy": "O 99%"}, {"frequency_cm-1": 386, "symmetry": "A2u (∥ c)", "relative_intensity": 100, "raman_active": false, "kinetic_energy": "O 66%, Rh 33%"}, {"frequency_cm-1": 386, "symmetry": "A2g", "relative_intensity": null, "raman_active": false, "kinetic_energy": "O 79%, Y 20%"}, {"frequency_cm-1": 391, "symmetry": "Eu (⊥ c)", "relative_intensity": 5, "raman_active": false, "kinetic_energy": "O 95%"}, {"frequency_cm-1": 428, "symmetry": "A2u (∥ c)", "relative_intensity": 1, "raman_active": false, "kinetic_energy": "O 88%", "motion": "stretches Rh–O"}, {"frequency_cm-1": 444, "symmetry": "A1u", "relative_intensity": null, "raman_active": false, "kinetic_energy": "O 81%, Rh 19%", "motion": "stretches Rh–O"}, {"frequency_cm-1": 454, "symmetry": "Eu (⊥ c)", "relative_intensity": 80, "raman_active": false, "kinetic_energy": "O 79%, Rh 17%", "motion": "stretches Rh–O"}, {"frequency_cm-1": 465, "symmetry": "A1g", "relative_intensity": null, "raman_active": true, "kinetic_energy": "O 100%"}, {"frequency_cm-1": 470, "symmetry": "Eg", "relative_intensity": null, "raman_active": true, "kinetic_energy": "O 100%", "motion": "stretches Rh–O"}, {"frequency_cm-1": 484, "symmetry": "Eu (⊥ c)", "relative_intensity": 52, "raman_active": false, "kinetic_energy": "O 85%", "motion": "stretches Rh–O"}, {"frequency_cm-1": 491, "symmetry": "Eg", "relative_intensity": null, "raman_active": true, "kinetic_energy": "O 99%", "motion": "stretches Rh–O"}, {"frequency_cm-1": 513, "symmetry": "A2g", "relative_intensity": null, "raman_active": false, "kinetic_energy": "O 99%", "motion": "stretches Rh–O"}, {"frequency_cm-1": 516, "symmetry": "A1u", "relative_intensity": null, "raman_active": false, "kinetic_energy": "O 98%"}, {"frequency_cm-1": 546, "symmetry": "A1g", "relative_intensity": null, "raman_active": true, "kinetic_energy": "O 100%", "motion": "stretches Rh–O"}]}, "ground_state": {"method": "r²SCAN", "program": "dft", "energy_above_hull_meV_per_atom": 0, "magnetic_order": "none"}, "notes_on_the_results": {"notes": ["The Born charges, as means over directions and each element's atoms, are 2.88 for Ba, 3.51 for Y, 1.47 for Rh and −2.27 for O. A line's dipole needn't follow from the mean Born charges, since their principal values run from 2.30 to 3.36 for Ba, from 2.24 to 6.05 for Y, from 1.27 to 1.87 for Rh and from −3.02 to −1.64 for O."]}, "run_times": {"this_property": ["r²SCAN DFPT Γ-point phonons, permittivity and Born charges with their ground state (22 atoms, 54 k-points, further k-points of its own for the field's response): 52 s on 16 vCPUs (AMD EPYC)."]}}